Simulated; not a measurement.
{"formula": "Sr6Cu2N", "space_group": "P2_1/c", "property": "orbital make-up of the electronic states", "method": {"name": "r²SCAN, with Löwdin's projections of the states", "program": "our DFT code", "known_error": "In our tests on 61 crystals, our DFT code and VASP agreed within 0.05 eV on a centre and 1 point on a share nine times in ten, but another choice of orbitals often changes a share by 10 to 60% of itself, and typically moves a centre by 0.1 eV, or by 0.3 for an early metal's d and 0.7 for a metal's p."}, "notes": ["Our DFT code projects the states on free atoms' orbitals, made orthogonal by Löwdin's method, and our own script averages over energy, so counts and shares are approximate.", "A shell's centre is the mean energy of the middle 80% of its filled states, over all its element's atoms, and its marks are the means around their 10% and 90% points. Its count includes its share of the bonds, so a formally empty shell has one too.", "What a shell has below the lowest energy that is counted, as in the 2s bands of N, O and F, is left out, so its count can be short.", "Energies are from the Fermi level, and states are counted down to −12 eV. A shell may have gaps between its marks, so its centre is a mean and needn't be a level. Weight in a distant band can pull a mark far out, and the centre too.", "Densities of states are of both spins, and are converged to about 5%, except beside narrow peaks and in dips. Those at the Fermi level are averaged over about 0.1 eV, so beside a steep edge they take in its tail.", "The rest of the states lies in shells that aren't named, such as most elements' outer s, or in no orbital, as between the atoms. Most metals' empty p shells aren't projected on, so their neighbours' counts and shares take in part of that weight.", "The empty d shell of Sr is projected on for the shares, and not for the counts.", "The d shell of Sr is wide enough to take in part of the neighbours' states, so its weight at the Fermi level can be too high."], "structure": {"cell": {"a": 7.268, "b": 7.983, "c": 12.63, "beta": 124.07}, "sites": [["Sr", "4e", 0.1098, 0.036, 0.2323], ["Sr", "4e", 0.2151, 0.7106, 0.0601], ["Sr", "4e", 0.3552, 0.1633, 0.0585], ["Cu", "4e", 0.2908, 0.1002, 0.753], ["N", "2a", 0, 0, 0]], "relaxed_in": "r²SCAN", "starting_structure": "a guess, made by putting other elements into a known structure and scaling its cell"}, "values": {"filled_shells": {"Cu 3d": {"electrons_per_atom": 9.9, "centre_eV": -2.75, "lower_mark_eV": -2.8, "upper_mark_eV": -2.7}, "N 2p": {"electrons_per_atom": 4.9, "centre_eV": -2.19, "lower_mark_eV": -2.6, "upper_mark_eV": -1.2}}, "states_at_the_fermi_level_per_eV_per_atom": 0.56, "mean_states_per_eV_per_atom_in_ranges_from_the_fermi_level": {"−1.5 to 0 eV": 0.49, "−0.3 to 0 eV": 0.45, "0 to 0.3 eV": 0.71, "0 to 1.5 eV": 0.89}, "shares_at_the_fermi_level_percent": {"Sr 4d": 66, "N 2p": 3, "Cu 3d": 1, "the rest": 30}, "states_at_the_fermi_level_per_eV_per_atom_of_its_element": {"Sr 4d": 0.55, "Cu 3d": 0.033, "N 2p": 0.15}}, "ground_state": {"method": "r²SCAN", "program": "our DFT code", "energy_above_hull_meV_per_atom": 68, "magnetic_order": "none"}, "notes_on_the_results": {"notes": ["Within 1.5 eV of the Fermi level the density of states, per eV and atom and averaged over about 0.1 eV, is highest (1.17) at +1.20 eV. Within 1.5 eV of the Fermi level it is lowest (0.26) at the lower end of that range."]}, "run_times": {"this_property": ["Our DFT code, r²SCAN single point with density of states, 2 runs (18 atoms, 100 k-points, 567-point k-mesh for the density of states): 2.8 to 3.0 min each on 16 vCPUs (Intel Xeon).", "Of these, the runs added for the analysis of the shells (methods run: r²SCAN) used 49 vCPU-minutes.", "Of these, the runs added for the analysis of the Fermi level (methods run: r²SCAN) used 45 vCPU-minutes.", "A calculation may also rest on runs that weren't added for it."]}}